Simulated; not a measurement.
{"material": "F-43m NbFeSb(110) on F-43m ZnSe(110)", "family": "junctions of semiconductors and insulators", "design": {"substrate": "ZnSe", "film": "NbFeSb", "fit": 1}, "method": "One abrupt interface between two stoichiometric slabs in vacuum, at 0 K, with the film strained to the substrate. Indices are on the axes of each space group's standard setting. Each crystal was relaxed beforehand in r²SCAN+rVV10 in VASP. The learned potential PET-MAD ranked its faces and endings, and with D3 chose the arrangement, and but for magnetic metals and some other magnets set the film's thinning and inner displacements and each slab's far face, which DFT holds as they are. r²SCAN+rVV10 in our DFT code (PAW, 480 eV, dipole correction) relaxed up to 6 Å on each side of the interface, and the same atoms of each slab alone, for up to three pairs of endings. The values are those of the pair with the highest work of separation less the cost of its two cuts, which is the potential's less what the bare slabs gain in DFT. Band edges are those of the unstrained bulk crystals in HSE06, plus any spin–orbit shift from r²SCAN in VASP, lined up by the atoms' potentials in each slab's middle, and followed to the interface along any field there.", "check_against_measurements": {"summary": "The valence offsets were compared with published measurements on 103 pairs, whatever face was measured, and the conduction offsets on 40, many of them derived from measured gaps. They were 0.91 and 0.93 eV off (root mean square). Half of the valence offsets were within 0.38 eV, but 19 missed by over 1 eV, and the worst by 3.9 eV. Sorted afterwards, those with a face that is said to be made neutral by a partly filled plane, or with a warning of a field, did no better than predicting no change, and those with a gap of over 6 eV were about 1.2 eV off. The work and the dipole are unchecked. About a fifth of the library was added after this comparison: most of its magnets, ordered alloys and semimetals, every crystal of over 24 atoms, and those with Pr, Nd or a noble gas.", "properties": {"valence offset": {"bar": "missed, with a mean error in a change of 0.92 eV, against a bar of 0.35 and 1.76 for predicting no change", "least_change_taken_as_resolved": "0.95 eV"}, "conduction offset": {"bar": "missed, with a mean error in a change of 0.70 eV, against a bar of 0.35 and 1.42 for predicting no change", "least_change_taken_as_resolved": "0.95 eV"}}}, "known_limit": "Our DFT code often warns that a k-mesh, which is shifted off Γ, lacks the crystal's symmetry. For 107 bulk crystals with that warning, the HSE06 gaps were within 0.1 eV of VASP's. Its effect on the slabs is untested.", "warnings": ["Nothing tests how far the two crystals would react in time, or whether this interface could be grown. Other faces, endings or oxygen contents can give very different values."], "caution": "Some of these results are doubtful; see the notes after them.", "substrate": {"formula": "ZnSe", "space_group": "F-43m", "lattice_lengths_A": [5.645, 5.645, 5.645], "face": "(110)", "cells_in_the_ending": 1, "outer_planes_before_relaxing": "ZnSe, ZnSe at 2.0 Å", "on_the_relaxed_bare_face": "each element's outermost atom lies at a depth of 0.0 Å for Se and 0.6 Å for Zn", "hse06_gap_eV": 2.34, "r2scan_rvv10_gap_without_spin_orbit_coupling_eV": 1.87, "spin_orbit_coupling_included": true, "bare_ionisation_energy_eV": 6.18, "bare_electron_affinity_eV": 3.84}, "film": {"formula": "NbFeSb", "space_group": "F-43m", "lattice_lengths_A": [5.91, 5.91, 5.91], "face": "(110)", "cells_in_the_ending": 1, "outer_planes_before_relaxing": "NbFeSb, NbFeSb at 2.1 Å", "on_the_relaxed_bare_face": "each element's outermost atom lies at a depth of 0.0 Å for Sb, 0.4 Å for Nb and 0.4 Å for Fe", "note": "The lattice lengths are the unstrained crystal's, and the bare levels the strained film's.", "hse06_gap_eV": 1.26, "r2scan_rvv10_gap_without_spin_orbit_coupling_eV": 0.75, "spin_orbit_coupling_included": true, "bare_ionisation_energy_eV": 4.71, "bare_electron_affinity_eV": 3.45}, "fit": "1 cell of NbFeSb(110) on 1 of ZnSe(110), with [1-10] along [1-10], in 22.5 Å² and 53 atoms; the film is strained by −4.5% and −4.5% in the plane and +3.9% along its normal", "values": {"valence_offset_eV": 1.81, "conduction_offset_eV": 0.73, "work_of_separation_J_per_m2": 1.92, "shortest_distance_across_A": 2.41, "interface_dipole_eV": 0.34, "alignment": "staggered (type II), with the lower conduction edge in ZnSe and the higher valence edge in NbFeSb"}, "standard_errors": {"valence_offset_eV": 0.2, "conduction_offset_eV": 0.2, "interface_dipole_eV": 0.2}, "definitions": {"valence_offset_eV": "The film's valence edge less the substrate's.", "conduction_offset_eV": "The film's conduction edge less the substrate's.", "work_of_separation_J_per_m2": "The energy to part the interface into two relaxed slabs, with the film still strained.", "shortest_distance_across_A": "The shortest distance between an atom of the substrate and one of the film.", "interface_dipole_eV": "How far joining raises the film's levels against the substrate's, from where a common vacuum level puts them.", "standard_errors": "Rough allowances for tied endings, a field in a slab, charge in r²SCAN's bands or a semimetal's gap on the k-mesh. They aren't statistical, and leave out the method's own error."}, "search": ["the learned potential PET-MAD, with D3's dispersion, relaxed 32 placings, and has a work of separation of 1.94 J/m² for this one", "ZnSe ends, before relaxing and in one cell of its face, in ZnSe, ZnSe at 2.0 Å", "NbFeSb ends, before relaxing and in one cell of its face, in NbFeSb, NbFeSb at 2.1 Å"], "other_endings": [], "bonding": "shortest distance across 2.41 Å (Fe–Se, the film's atom first); contacts within 1.17 times their covalent radii and 0.7 Å of both atoms' shortest: Fe–Se 4.4 per nm² at 2.41 Å, Sb–Zn 4.4 per nm² at 2.63 Å, Nb–Zn 4.4 per nm² at 2.68 Å, Nb–Se 8.9 per nm² at 2.88 Å", "structure": {"cell_A": [[3.991, 0.0, 0.0], [0.0, 5.645, 0.0], [0.0, 0.0, 56.0]], "symbols": "Zn Se Zn Se Zn Se Zn Se Zn Se Zn Se Zn Se Zn Se Zn Se Zn Se Nb Fe Sb Nb Fe Sb Nb Fe Sb Nb Fe Sb Nb Fe Sb Nb Fe Sb Nb Fe Sb Nb Fe Sb Nb Fe Sb Nb Fe Sb Nb Fe Sb", "substrate_atoms": 20, "positions_from_the_learned_potential_A": [[1.99, 3.24, 7.55], [3.99, 4.36, 6.92], [0.0, 5.63, 8.99], [2.0, 1.41, 9.09], [2.0, 2.83, 11.09], [0.0, 4.25, 11.05], [0.0, 0.0, 13.06], [2.0, 1.41, 13.06], [2.0, 2.82, 15.06], [0.0, 4.23, 15.06], [0.0, 0.0, 17.05], [2.0, 1.41, 17.05], [2.0, 2.82, 19.05], [0.0, 4.23, 19.05], [0.01, 0.02, 20.98], [2.0, 1.42, 21.08], [2.0, 2.82, 23.06], [0.01, 4.22, 22.98], [0.02, 5.54, 24.92], [2.01, 1.49, 25.14], [0.01, 1.26, 48.77], [2.01, 2.59, 48.71], [0.01, 4.13, 49.08], [2.01, 4.05, 46.78], [0.01, 5.46, 46.7], [2.01, 1.25, 46.64], [0.01, 1.22, 44.51], [2.01, 2.62, 44.5], [0.01, 4.08, 44.57], [2.01, 4.04, 42.37], [0.01, 5.43, 42.37], [2.01, 1.25, 42.37], [0.01, 1.22, 40.2], [2.01, 2.6, 40.2], [0.01, 4.07, 40.2], [2.01, 4.04, 38.03], [0.01, 5.43, 38.03], [2.01, 1.25, 38.03], [0.01, 1.22, 35.86], [2.01, 2.6, 35.86], [0.01, 4.07, 35.86], [2.01, 4.04, 33.69], [0.01, 5.43, 33.69], [2.01, 1.25, 33.69], [0.01, 1.22, 31.54], [2.01, 2.61, 31.54], [0.01, 4.08, 31.51], [2.01, 4.05, 29.34], [0.01, 5.45, 29.35], [2.01, 1.26, 29.39], [0.01, 1.26, 27.24], [2.01, 2.59, 27.29], [0.01, 4.1, 27.14]], "relaxed_positions_A": [[1.99, 3.24, 7.55], [3.99, 4.36, 6.92], [0.0, 5.63, 8.99], [2.0, 1.41, 9.09], [2.0, 2.83, 11.09], [0.0, 4.25, 11.05], [0.0, 0.0, 13.06], [2.0, 1.41, 13.06], [2.0, 2.82, 15.06], [0.0, 4.23, 15.06], [0.0, 0.0, 17.05], [2.0, 1.41, 17.05], [2.0, 2.82, 19.05], [0.0, 4.23, 19.05], [0.0, 0.03, 21.0], [2.0, 1.43, 21.06], [2.0, 2.81, 23.1], [0.01, 4.21, 22.96], [0.01, 5.51, 24.93], [2.01, 1.49, 25.15], [0.01, 1.29, 48.78], [2.01, 2.62, 48.73], [0.01, 4.16, 49.09], [2.01, 4.08, 46.8], [0.01, 5.48, 46.72], [2.0, 1.28, 46.65], [0.01, 1.25, 44.52], [2.01, 2.64, 44.52], [0.01, 4.11, 44.58], [2.01, 4.06, 42.38], [0.01, 5.45, 42.39], [2.01, 1.27, 42.39], [0.01, 1.24, 40.21], [2.01, 2.63, 40.22], [0.01, 4.1, 40.22], [2.01, 4.06, 38.04], [0.01, 5.45, 38.05], [2.01, 1.27, 38.05], [0.01, 1.24, 35.87], [2.01, 2.63, 35.87], [0.01, 4.1, 35.88], [2.01, 4.06, 33.7], [0.01, 5.45, 33.7], [2.01, 1.27, 33.71], [0.01, 1.25, 31.55], [2.01, 2.63, 31.55], [0.01, 4.1, 31.52], [2.01, 4.06, 29.34], [0.01, 5.46, 29.34], [2.01, 1.26, 29.4], [0.01, 1.26, 27.22], [2.01, 2.58, 27.3], [0.01, 4.1, 27.15]], "largest_force_eV_per_A": 0.021}, "notes_on_the_results": {"warnings": ["Alone, the slab of NbFeSb has states deep in its gap, as a face that isn't fully reconstructed does. Its bare levels, the dipole and the work may therefore be far from a real surface's, and so may the line-up where the crystals hardly bond.", "In r²SCAN's narrower gaps the two crystals' bands overlap, so charge that passes between them may make the offsets too small."]}, "run_times": ["structure search with the learned potential PET-MAD and D3 (53 atoms): 123 s on 16 vCPUs (AMD EPYC).", "r²SCAN+rVV10 potentials and edges of a bulk crystal in our DFT code, 2 runs (2 to 3 atoms): 3 to 5 s each on 16 vCPUs (AMD EPYC, Intel Xeon).", "HSE06 band edges of a bulk crystal in our DFT code, 2 runs (2 to 3 atoms): 6 to 11 s each on 16 vCPUs (AMD EPYC).", "r²SCAN+rVV10 relaxation of a slab in our DFT code, 3 runs (20 to 53 atoms): 19 to 190 s each on 16 vCPUs (AMD EPYC, Intel Xeon).", "r²SCAN+rVV10 single point of a slab in our DFT code, 3 runs (20 to 53 atoms): 32 to 98 s each on 16 vCPUs (AMD EPYC, Intel Xeon)."]}